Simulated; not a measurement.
{"series": "Selective deposition: Ru(tmm)(CO)₃ [tricarbonyl(trimethylenemethane)ruthenium] on a layer of each inhibitor on bare amorphous Al₂O₃", "what_changes": "the inhibitor", "about": "These values are gathered from the members' own records, and the series may have further members that aren't given here. A pair of members is compared in the methods that have both. The methods disagree on it if two put it in opposite orders, each by more than any stated margin, and it's otherwise too close to tell if one is within that margin. Signs are counted likewise. A percentage is null where the mean size is within the margin. Agreement between methods doesn't show that they're right.", "quantities": [{"quantity": "the whole precursor's adsorption energy on the full layer, in eV", "methods_and_checks": ["Plane-wave PAW DFT on slabs in the DFT code. Learned potentials proposed the structures, r²SCAN+rVV10 converged them, and any other method is a single point on those. Energies have no zero-point terms. Each member has the fastest of its searched reactions, by transition-state theory at 250 °C and 10 Pa, so the sort can change along the series. A product can fall back until its by-product leaves, or until a further step uses it up, which is assumed to take a second. An H atom that splits off an arriving molecule on a metal is assumed not to return. The layer is one packing in a small periodic cell, on an ideal slab, and a missing molecule repeats in every cell. A real layer has a range of gaps, and boundaries and dirt, and can spread aside to make room. A co-reactant can also change it, as by hydrolysing a silane's remaining ligands. So these numbers don't say whether a real film grows. No barrier in a layer has been checked against a measurement. Forty cases on layers were searched again, from another seed and with twice the effort. In r²SCAN+rVV10, 76 bound states moved by 0.06 eV on average (5% of the binding), and three were lower by 0.2 to 0.9 eV. 126 reactions' tops moved by 0.15 eV (13% of their mean distance from the gas's level): 12 were lower by 0.2 to 1.3 eV, and 14 higher by 0.2 to 1.0. So the fastest rate at 250 °C moved over a hundredfold on 17 of 75 faces. Both searches share their potentials and their rules for sites, and can miss the same path. These are calculated steps on ideal slabs, and no forecast of whether or where a film grows, even where the methods agree. A rule that we built on such steps called 22 of 50 published cases of selective deposition rightly (44%), where always saying “no selectivity” gets 25."], "members": [{"member": "SiMe₃(NMe₂) [(dimethylamino)trimethylsilane]", "r²SCAN+rVV10": -0.89, "rev-vdW-DF2": -0.8, "optB88-vdW": -1.1, "HSE06-D3(BJ)": -1.01, "ωB97M-V": -0.96}, {"member": "aniline", "r²SCAN+rVV10": -0.98, "rev-vdW-DF2": -0.87, "optB88-vdW": -1.23, "HSE06-D3(BJ)": -1.08, "ωB97M-V": -1.12}], "agreement": {"margin": 0.1, "all methods": {"on_each_member's_sign": {"agree": 2, "disagree": 0}, "on_each_pair's_order": {"agree": 0, "disagree": 0, "too_close_to_tell": 1}}, "rev-vdW-DF2 against r²SCAN+rVV10": {"on_each_member's_sign": {"agree": 2, "disagree": 0}, "on_each_pair's_order": {"agree": 0, "disagree": 0, "too_close_to_tell": 1}, "mean_difference": 0.1, "mean_absolute_difference_as_percent_of_the_mean_size": 10.7, "mean_absolute_difference_in_changes_between_members_as_percent_of_their_mean_size": null}, "optB88-vdW against r²SCAN+rVV10": {"on_each_member's_sign": {"agree": 2, "disagree": 0}, "on_each_pair's_order": {"agree": 0, "disagree": 0, "too_close_to_tell": 1}, "mean_difference": -0.23, "mean_absolute_difference_as_percent_of_the_mean_size": 24.6, "mean_absolute_difference_in_changes_between_members_as_percent_of_their_mean_size": null}, "HSE06-D3(BJ) against r²SCAN+rVV10": {"on_each_member's_sign": {"agree": 2, "disagree": 0}, "on_each_pair's_order": {"agree": 0, "disagree": 0, "too_close_to_tell": 1}, "mean_difference": -0.11, "mean_absolute_difference_as_percent_of_the_mean_size": 11.8, "mean_absolute_difference_in_changes_between_members_as_percent_of_their_mean_size": null}, "ωB97M-V against r²SCAN+rVV10": {"on_each_member's_sign": {"agree": 2, "disagree": 0}, "on_each_pair's_order": {"agree": 0, "disagree": 0, "too_close_to_tell": 1}, "mean_difference": -0.105, "mean_absolute_difference_as_percent_of_the_mean_size": 11.2, "mean_absolute_difference_in_changes_between_members_as_percent_of_their_mean_size": null}}}, {"quantity": "the energy of the fastest reaction's top on the full layer, from the reactants, in eV", "methods_and_checks": ["Plane-wave PAW DFT on slabs in the DFT code. Learned potentials proposed the structures, r²SCAN+rVV10 converged them, and any other method is a single point on those. Energies have no zero-point terms. Each member has the fastest of its searched reactions, by transition-state theory at 250 °C and 10 Pa, so the sort can change along the series. A product can fall back until its by-product leaves, or until a further step uses it up, which is assumed to take a second. An H atom that splits off an arriving molecule on a metal is assumed not to return. The layer is one packing in a small periodic cell, on an ideal slab, and a missing molecule repeats in every cell. A real layer has a range of gaps, and boundaries and dirt, and can spread aside to make room. A co-reactant can also change it, as by hydrolysing a silane's remaining ligands. So these numbers don't say whether a real film grows. No barrier in a layer has been checked against a measurement. Forty cases on layers were searched again, from another seed and with twice the effort. In r²SCAN+rVV10, 76 bound states moved by 0.06 eV on average (5% of the binding), and three were lower by 0.2 to 0.9 eV. 126 reactions' tops moved by 0.15 eV (13% of their mean distance from the gas's level): 12 were lower by 0.2 to 1.3 eV, and 14 higher by 0.2 to 1.0. So the fastest rate at 250 °C moved over a hundredfold on 17 of 75 faces. Both searches share their potentials and their rules for sites, and can miss the same path. These are calculated steps on ideal slabs, and no forecast of whether or where a film grows, even where the methods agree. A rule that we built on such steps called 22 of 50 published cases of selective deposition rightly (44%), where always saying “no selectivity” gets 25."], "members": [{"member": "SiMe₃(NMe₂) [(dimethylamino)trimethylsilane]", "note": "Ru(tmm)(CO)₃ → Ru(tmm)(CO)₂* + CO. Somewhere on its path other bonds changed too, or an inhibitor was pushed up.", "r²SCAN+rVV10": 0.75, "rev-vdW-DF2": 0.83, "optB88-vdW": 0.37, "HSE06-D3(BJ)": 0.74, "ωB97M-V": 0.48}, {"member": "aniline", "note": "[C₆H₆N]* + Ru(tmm)(CO)₃ → [C₆H₆N]Ru(tmm)(CO)₂* + CO, where the inhibitor's group is in square brackets.", "r²SCAN+rVV10": 1.25, "rev-vdW-DF2": 1.33, "optB88-vdW": 0.94, "HSE06-D3(BJ)": 1.2, "ωB97M-V": 1.05}], "agreement": {"margin": 0.1, "all methods": {"on_each_member's_sign": {"agree": 2, "disagree": 0}, "on_each_pair's_order": {"agree": 1, "disagree": 0}}, "rev-vdW-DF2 against r²SCAN+rVV10": {"on_each_member's_sign": {"agree": 2, "disagree": 0}, "on_each_pair's_order": {"agree": 1, "disagree": 0}, "mean_difference": 0.08, "mean_absolute_difference_as_percent_of_the_mean_size": 8.0, "mean_absolute_difference_in_changes_between_members_as_percent_of_their_mean_size": 0.0}, "optB88-vdW against r²SCAN+rVV10": {"on_each_member's_sign": {"agree": 2, "disagree": 0}, "on_each_pair's_order": {"agree": 1, "disagree": 0}, "mean_difference": -0.345, "mean_absolute_difference_as_percent_of_the_mean_size": 34.5, "mean_absolute_difference_in_changes_between_members_as_percent_of_their_mean_size": 14.0}, "HSE06-D3(BJ) against r²SCAN+rVV10": {"on_each_member's_sign": {"agree": 2, "disagree": 0}, "on_each_pair's_order": {"agree": 1, "disagree": 0}, "mean_difference": -0.03, "mean_absolute_difference_as_percent_of_the_mean_size": 3.0, "mean_absolute_difference_in_changes_between_members_as_percent_of_their_mean_size": 8.0}, "ωB97M-V against r²SCAN+rVV10": {"on_each_member's_sign": {"agree": 2, "disagree": 0}, "on_each_pair's_order": {"agree": 1, "disagree": 0}, "mean_difference": -0.235, "mean_absolute_difference_as_percent_of_the_mean_size": 23.5, "mean_absolute_difference_in_changes_between_members_as_percent_of_their_mean_size": 14.0}}}]}